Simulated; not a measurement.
{"title": "Diffusion of Ir through Ti₂AlC, as an interstitial", "series": ["Guests in Ti₂AlC, between the sites", "Ir in conducting carbides, between the sites"], "method": "Plane-wave PAW DFT in our DFT code, in a neutral periodic cell of the ideal crystal, of fixed size, at 0 K, with no zero-point energy or spin–orbit coupling. The learned potential PET-OMat-S 1.0 proposed starting structures, and gives none of the values. r²SCAN relaxed them with quicker settings: a 2×2×2 k-mesh, a smearing of 0.2 eV, coarser grids, larger cores for a host's late metals, and plane waves that fade out around 390 eV. r²SCAN's energies are single points at those structures, on a 6×6×5 mesh (interpolated from a coarser one) with that cutoff at 570 eV and a search for lower electronic and magnetic states, and are extrapolated from a smearing of 0.1 eV to none. PBEsol, RPBE and optB86b-vdW gave single points on the coarse mesh, with spin only where r²SCAN has moments and with those structures stretched to each one's own lattice, and take r²SCAN's correction for the mesh.", "search": "The potential found 20 forms and tried 61 paths between them. r²SCAN then made 16 relaxations, screened the saddles that could matter by single points, and made 8 climbing-image elastic bands, from bent starts. No saddle's vibrations were calculated. The search lets the guest push out a host atom that stays near, but adds no other defect to the ideal crystal. This is diffusion through the perfect lattice, while in a real film grain boundaries are often much faster.", "definitions": "The migration barrier is the highest saddle of the lowest path found on which the guest can travel without end, over the defect's lowest form. The highest saddle over the guest's own element is the solution energy plus the barrier. The guest comes from face-centred cubic Ir. The host's formation energy takes its carbon from diamond. A relaxation volume is by how much the defect would swell the crystal at a fixed shape (which the bulk modulus also assumes), and directions are on the conventional cell's three axes.", "known_errors": "Interstitials' barriers in compounds haven't been checked against measurements. In tests, a final mesh 1.6 times as dense moved 9 barriers by 0.01 eV on average (0.4% of their size, and 0.03 eV at most), and 21 vacancies' formation energies by 0.03 eV on average (1.4% of their size, and 0.13 eV at most). Cells of twice the size moved 14 barriers by 0.09 eV on average (3.0% of their size, and 0.39 eV at most), and 12 vacancies' formation energies by 0.07 eV on average (2.3% of their size, and 0.29 eV at most). VASP in our DFT code's place moved 7 barriers by 0.01 eV on average (0.3% of their size, and 0.02 eV at most), and 4 vacancies' formation energies by 0.01 eV on average (0.3% of their size, and 0.02 eV at most). The search can miss a lower path or form. Of 53 routes that a test searched again, twice as hard and with other potentials, 4 ended with a saddle or a resting form over 0.1 eV lower, and 2 with one that much higher, by up to 23% of the barrier. ", "host": {"name": "Ti₂AlC", "structure": "layered MAX phase", "space_group": "P6_3/mmc (194)", "r²SCAN lattice constants, Å": [3.055, 3.055, 13.717], "r²SCAN bulk modulus, GPa": 147, "supercell": "128 sites, at least 12.22 Å from their images", "formation energy, eV per atom": {"r²SCAN": -0.83, "PBEsol": -0.77, "RPBE": -0.74, "optB86b-vdW": -0.77}, "r²SCAN mean Bader charges, e": {"Ti": 1.45, "Al": -0.82, "C": -2.07}}, "values": {"migration barrier, eV": {"r²SCAN": 0.66, "PBEsol": 0.67, "RPBE": 0.61, "optB86b-vdW": 0.65}, "solution energy, eV": {"r²SCAN": -0.44, "PBEsol": -0.17, "RPBE": -0.25, "optB86b-vdW": -0.29}, "highest saddle over the guest's own element, eV": {"r²SCAN": 0.21, "PBEsol": 0.5, "RPBE": 0.36, "optB86b-vdW": 0.36}, "directions": "That barrier is for travel within the (0 0 1) plane or any equivalent.", "migration barrier in all three dimensions (an upper bound), eV": {"r²SCAN": 7.68, "PBEsol": 7.22, "RPBE": 7.08, "optB86b-vdW": 7.28}, "agreement": "r²SCAN, PBEsol, RPBE and optB86b-vdW put the migration barrier from 0.61 to 0.67 eV, a spread of 9% of r²SCAN's value."}, "rates": {"about": "Each is log₁₀ of a rate in s⁻¹, as ν exp(−E/kT) with that functional's energy. ν is 2.5 THz, the frequency in a sine-shaped well of the limiting hop's r²SCAN height, length and mass. That leaves out the entropy and the number of equivalent hops, which can add two or more decades, and an error of 0.1 eV is 0.75 decades at 400 °C.", "one interstitial's passages over the highest saddle": {"100 °C": {"r²SCAN": 3.5, "PBEsol": 3.3, "RPBE": 4.1, "optB86b-vdW": 3.6}, "400 °C": {"r²SCAN": 7.5, "PBEsol": 7.3, "RPBE": 7.8, "optB86b-vdW": 7.5}, "800 °C": {"r²SCAN": 9.3, "PBEsol": 9.2, "RPBE": 9.5, "optB86b-vdW": 9.3}}}, "the lowest form, in r²SCAN": {"form": "The guest lies off the sites, 1.09 Å from the nearest. Empty or shared site: Al (1.1 Å from the guest). An atom of Al lies off the sites, 2.34 Å from the guest.", "guest's nearest atoms' distances, Å": {"Al": [2.34, 2.41, 2.52, 2.84], "Ti": [2.62, 2.62, 2.88, 2.88]}, "guest's moment, μB": 0.0, "relaxation volume, Å³": 9.3, "atoms around the guest (x y z from it, Å)": "Al 1.51 -1.79 0.00; Al -1.47 1.91 0.00; Al 1.85 1.71 0.00; Ti -1.28 -0.16 2.28; Ti -1.29 -0.16 -2.28; Al -2.65 -1.03 0.00; Ti 1.78 -0.16 -2.26; Ti 1.79 -0.16 2.26; Ti 0.23 2.44 -2.26; Ti 0.24 2.44 2.26"}, "the highest saddle, in r²SCAN": {"on a hop in which": "the guest moves 1.61 Å", "guest's nearest atoms' distances, Å": {"Al": [2.32, 2.53, 2.54], "Ti": [2.54, 2.54]}, "guest's moment, μB": 0.0, "relaxation volume, Å³": 10.6, "atoms around the guest (x y z from it, Å)": "Al 1.99 -1.19 0.00; Al -0.97 2.33 0.00; Al -2.52 -0.34 0.00; Ti -0.94 0.53 -2.30; Ti -0.94 0.53 2.30; Al 2.04 2.23 0.00; Al -0.91 -2.89 0.00; Ti 2.14 0.51 -2.26; Ti 2.14 0.51 2.27; Ti 0.62 -2.13 -2.27; Ti 0.62 -2.13 2.27"}, "path": {"about": "Energies here are r²SCAN's with the quicker settings, over form A, which is the lowest with the final ones. These hops can be repeated without end, and each round advances the guest by 2.65 Å along [2 1 0] on average.", "forms": {"A": {"energy, eV": 0.0, "form": "The guest lies off the sites, 1.09 Å from the nearest. Empty or shared site: Al (1.1 Å from the guest). An atom of Al lies off the sites, 2.34 Å from the guest."}}, "hops": [{"from": "A", "to": "A", "in which": "the guest moves 1.61 Å", "top, eV": 0.63}, {"from": "A", "to": "A", "in which": "an atom of Al moves 1.52 Å, an atom of Al moves 1.33 Å and the guest moves 1.28 Å", "top, eV": 0.39}]}, "run_times": ["r²SCAN relaxation of the perfect supercell, in our DFT code (128 atoms): 74 s on 16 vCPUs (AMD EPYC).", "r²SCAN single points at the full cutoff, on the fine mesh with a search for lower electronic states, and on the coarse mesh, in our DFT code, 6 runs (128 to 129 atoms): 42 to 56 s each on one H100.", "single points in PBEsol, RPBE, optB86b-vdW, in our DFT code, 2 runs (128 to 129 atoms): 17 to 35 s each on one H100.", "relaxations of a reference crystal or molecule in each functional, in our DFT code, 10 runs (1 to 8 atoms): 6 to 54 s each on 8 vCPUs (AMD EPYC).", "a search for forms and paths with the learned potential PET-OMat-S 1.0, which only proposes structures (129 atoms): 1,048 s on 8 vCPUs (Intel Xeon).", "a stretch of the search for the lowest path, which is many r²SCAN relaxations and elastic bands, in our DFT code (129 atoms): 285 s on one H100."]}